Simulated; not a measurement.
{"film": "amorphous In–Ga oxide (In:Ga = 1:5)", "defect": "one added F", "method": "Plane-wave PAW DFT in our DFT code, at the one k-point (¼, ¼, ¼) and at the film's own fixed lattice. r²SCAN found the structures, with the middle of a smooth cutoff at 330 eV in the searches and then at 540 eV. HSE06, DD-PBE0 and HISS are single points at those structures, at 510 eV. DD-PBE0 has 1/ε∞ = 0.298 of exact exchange, by the film's calculated ε∞, and HISS is a double range-separated hybrid. An even number of electrons was relaxed without spin, and then tested for a lower magnetic state in r²SCAN, but not in the hybrids. \"HSE06, relaxed\" is no single point, but has each structure converged again in HSE06. At each charge DFT relaxed starting structures about the site. Where a first round of those gave a form of the wanted sort, with an even number of electrons, a learned potential proposed more. The lowest form of that sort was taken, which needn't be the lowest in the cell. Where hops were searched, it then settled, step by step, into any lower minimum that it reaches with its charge kept, either over less than 0.2 eV or, if that minimum is no hop away, by a way no higher than its lowest hop. The film wasn't annealed about it. Only the ion F⁻ was searched, between the film's atoms or in the place of an O that it pushes out. The first starts lay within about 3.5 Å of the chosen O, and were followed wherever they relaxed to. A hop moves the defect by over 1.5 Å, or changes which anions are bonded to each other. It keeps its charge all the way, and in r²SCAN has a barrier back of at least 0.15 eV. Ways on which the charge leaves for a band weren't aimed at, and don't count. A move of under 2.5 Å counts only if the ion both loses a metal and gains one. Changing places with an O was hardly searched. A hop may only cross the void that it's in, and leaving that can take several times as much, so the lowest doesn't show how mobile it is. A hop's barrier is r²SCAN's highest saddle over the start, with no zero-point energy or correction for images. Where it has several, those within 0.1 eV of that one were tested too, and some lower ones, as where its prefactor is large. Its rate adds the waiting time over any of them that lengthens the wait by a quarter or more in some method. An untested one may still be the slowest. A rate is along that one way, and counts no time in any minimum but the start. A hop's end may fall further. A single hop may be undone, so these aren't the activation energies of diffusion. Rates are from harmonic transition-state theory with quantum modes and no thermal expansion, times Skodje and Truhlar's tunnelling factor for a parabolic barrier. A prefactor is one saddle's rate divided by exp(−barrier/kT), so it includes the zero-point energy, which the barrier leaves out. Every method's rate has r²SCAN's prefactor, in which any other mode within 15 cm⁻¹ of zero counts as 15. A hop is a site's lowest of its sort in r²SCAN, even where the defect would sooner ionise. A site has no value where none of that sort was converged, and may have none where its search suggests a lower one, so those that have one needn't be typical. Nor has it one in a method in which the hop is shallow, with a filled level at its start or a counted saddle over the conduction edge or within 0.3 eV of it. Of a site's hops that end with the same sort of bonds among anions, only the lowest counts, and none does where a lower way was left unjoined. Two sites that lead to one form and hop count once. Each quantity is over the sites that have it in all the methods shown, if there are at least four, and a method that lacks over a fifth of its sites isn't shown. Any groups are by the metals about the defect's anion at the start.", "film's_making": "The film is modelled by 8 cubic, periodic and stoichiometric cells of 180 atoms, with no surface and no hydrogen of their own. A learned potential cooled each from a melt, at 10 K/ps from 1,900 to 700 K, at no pressure. r²SCAN relaxed the cells to zero pressure, though a cube keeps a shear stress of about 1 GPa, and aged them: it put a vacancy (neutral, and +2) or a proton at each O, or a hydride beside each metal atom, relaxed, undid that and relaxed again, and kept any form that was over 0.04 eV lower with no O–O or metal–metal bond. A wider search can still find lower ones. A sputtered or ALD film isn't made so, and its structure may differ.", "known_errors": {"hops": "At 14 sites of seven such defects in two compositions, r²SCAN's search was repeated with about twice the starts and paths. Two, of F and Cl in an O's place, found lower starts and hadn't ended. Of the others' 14 lowest barriers, eight stayed within 0.05 eV, and six fell, by 3 to 23%, so a lower hop is often missed. Converged again in cells four times as large, in r²SCAN at the lower cutoff, 13 barriers moved by 0.06 eV (root mean square; 4% of their mean), and one of them by about 20%. Another, which moves 26 atoms, didn't converge there. At the same structures, 94 r²SCAN barriers, none of them O₂'s, differed in VASP by 0.05 eV (root mean square; 4% of their mean), and the oxide ion's by 9%. Against the RPA at the same structures, 131 barriers of F, Cl, N₂ and the oxide ion differed by 8% in r²SCAN, 4% in HSE06, 5% in DD-PBE0 and 14% in HISS (root mean squares, over their mean of 1.3 eV). These defects' prefactors weren't tested, and nor was the harmonic approximation."}, "lab_check": {"hops": "We know of no measured barrier or rate that is surely this defect's, so these values are unchecked."}, "density_g/cm³": 5.5, "sites": "16 in 8 cells, each an O that was chosen at random, apart from its cell's others", "of_which_are_in_a_lower_form_of_their_cell,_to_which_the_defect_led,_and_needn't_be_typical": 1, "sites_at_which_a_hop_was_found,_by_charge": {"−1": 16}, "the barrier of the lowest hop found at charge −1 (F moves to another place), in eV": {"sites": 12, "mean": {"r²SCAN": 0.84, "HSE06": 0.83, "DD-PBE0": 0.84, "HISS": 0.85, "HSE06, relaxed": 0.83}, "standard_deviation": {"r²SCAN": 0.41, "HSE06": 0.39, "DD-PBE0": 0.38, "HISS": 0.39, "HSE06, relaxed": 0.39}, "least": {"r²SCAN": 0.36, "HSE06": 0.34, "DD-PBE0": 0.33, "HISS": 0.28, "HSE06, relaxed": 0.33}, "most": {"r²SCAN": 1.58, "HSE06": 1.53, "DD-PBE0": 1.5, "HISS": 1.52, "HSE06, relaxed": 1.53}, "HSE06's_mean_by_the_metals": {"Ga2": "0.87 at 4 sites", "InGa": "0.83 at 7 sites"}}, "log10 of the rate per second of the lowest hop found at charge −1 (F moves to another place), at 100 °C": {"sites": 12, "mean": {"r²SCAN": 1.4, "HSE06": 1.6, "DD-PBE0": 1.5, "HISS": 1.4, "HSE06, relaxed": 1.6}, "standard_deviation": {"r²SCAN": 5.5, "HSE06": 5.2, "DD-PBE0": 5.1, "HISS": 5.3, "HSE06, relaxed": 5.2}}, "log10 of the rate per second of the lowest hop found at charge −1 (F moves to another place), at 250 °C": {"sites": 12, "mean": {"r²SCAN": 4.7, "HSE06": 4.8, "DD-PBE0": 4.8, "HISS": 4.7, "HSE06, relaxed": 4.8}, "standard_deviation": {"r²SCAN": 3.9, "HSE06": 3.7, "DD-PBE0": 3.7, "HISS": 3.8, "HSE06, relaxed": 3.7}}, "log10 of the rate per second of the lowest hop found at charge −1 (F moves to another place), at 400 °C": {"sites": 12, "mean": {"r²SCAN": 6.5, "HSE06": 6.6, "DD-PBE0": 6.6, "HISS": 6.5, "HSE06, relaxed": 6.6}, "standard_deviation": {"r²SCAN": 3.0, "HSE06": 2.9, "DD-PBE0": 2.9, "HISS": 3.0, "HSE06, relaxed": 2.9}}}